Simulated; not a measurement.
{"formula": "Fr4ZnAs2", "space_group": "R-3m", "property": "band gap", "method": {"name": "HSE06, without phonons or spin–orbit coupling, but for the values that name the coupling", "program": "dft", "known_error": "In our tests on 27 semiconductors to which it gave under 1 eV, HSE06 missed the measured gap by 0.2 eV on average."}, "notes": ["The change that spin–orbit coupling makes to the gap is from HSE06 made self-consistent with it.", "Coordinates of k are in the reciprocal axes of the conventional cell.", "The remaining notes are on the crystal's structure and ground state.", "Nearly all the compounds of Fr from which the hull is built are copies of like elements' compounds, so a missing competing phase is likelier than usual."], "structure": {"cell": {"a": 6.3, "c": 28.289}, "sites": [["Fr", "6c", 0, 0, 0.2092], ["Fr", "6c", 0, 0, 0.3733], ["Zn", "3a", 0, 0, 0], ["As", "6c", 0, 0, 0.0808]], "relaxed_in": "r²SCAN+rVV10", "starting_structure": "a guess, made by putting other elements into another crystal's structure, with its cell estimated from like compounds, by learned potentials and a fit to DFT's volumes"}, "values": {"band_gap_eV": 0.87, "gap_type": "indirect", "valence_top_at": "zone-boundary point k = (0.5, 0, 0.5)", "conduction_bottom_at": "Γ", "least_direct_gap_eV": 1.24, "least_direct_gap_at": "Γ", "band_gap_with_spin_orbit_eV": 0.87, "least_direct_gap_with_spin_orbit_eV": 1.12}, "ground_state": {"method": "r²SCAN+rVV10", "program": "dft", "energy_above_hull_meV_per_atom": 0, "band_gap_eV": 0.53, "band_gap_with_spin_orbit_eV": 0.54, "magnetic_order": "none"}, "run_times": {"this_property": ["HSE06 single point with band energies (7 atoms, 49 k-points, bands at 2 k-points): 16 s on 32 vCPUs (Intel Xeon).", "HSE06 single point with band energies (7 atoms, 16 k-points, bands at 1 k-point): 13 s on 16 vCPUs (Intel Xeon).", "HSE06+SOC single point with band energies (7 atoms, 16 k-points, bands at 1 k-point): 7.2 min on 32 vCPUs (Intel Xeon).", "Together these used 4.0 vCPU-hours."]}}